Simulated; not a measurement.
{"formula": "Y2IrAl7Ge4", "space_group": "P-42_1m", "property": "plasma frequency and Fermi velocity", "method": {"name": "r²SCAN", "program": "The DFT code and BoltzTraP2 26.3.1", "known_error": "In our tests on 28 metals, its plasma frequencies missed the measured ones by 13% in the median and were mostly too high, most of all in the magnets Fe and FeSn, at 1.7 and 2.6 times the measured."}, "notes": ["BoltzTraP2 interpolated the bands from 693 irreducible k-points. The sums over the Fermi surface are at 300 K, without spin–orbit coupling. The plasma frequency is Drude's, unscreened. All electrons are taken to have one mean free path λ, which isn't calculated. Correlations that make electrons heavier are left out."], "values": {"plasma_frequency_eV": 1.66, "rms_fermi_velocity_1e5_m_per_s": 3.59, "resistivity_times_mean_free_path_1e-16_ohm_m2": 73.0, "lowest_plasma_frequency_eV": 1.28, "highest_plasma_frequency_eV": 1.83, "resistivity_times_mean_free_path_along_best_axis_1e-16_ohm_m2": 61.9, "resistivity_times_mean_free_path_along_worst_axis_1e-16_ohm_m2": 113}, "structure": {"cell": {"a": 5.908, "c": 15.253}, "sites": [["Y", "4d", 0, 0, 0.262], ["Ir", "2a", 0, 0, 0], ["Al", "2c", 0, 0.5, 0.3546], ["Al", "4e", 0.2066, 0.7066, 0.5721], ["Al", "4e", 0.2436, 0.7436, 0.9116], ["Al", "4e", 0.2569, 0.7569, 0.089], ["Ge", "2c", 0, 0.5, 0.1929], ["Ge", "2c", 0, 0.5, 0.7949], ["Ge", "4e", 0.28, 0.78, 0.4119]], "relaxed_in": "r²SCAN", "starting_structure": "a guess, made by putting other elements into another crystal's structure, and relaxing or resizing it with learned potentials"}, "ground_state": {"method": "r²SCAN", "program": "dft", "energy_above_hull_meV_per_atom": 19, "magnetic_order": "none"}, "notes_on_the_results": {"notes": ["The plasma frequency is 1.83 eV in the ab plane and 1.28 along c, with a root mean square of 1.66. On their own k-mesh, these sums have 0.16 states per eV and atom at the Fermi level.", "The resistivity times λ is 61.9 × 10⁻¹⁶ Ω m² in the ab plane and 113 along c, with a harmonic mean of 73.0."]}, "run_times": {"this_property": ["r²SCAN single point with band energies, 9 runs (28 atoms, 100 k-points): from 18 s (bands at 24 k-points) to 3.4 min (bands at 320 k-points) on 16 vCPUs (AMD EPYC), summing to 14 min.", "BoltzTraP2, band interpolation and Boltzmann transport, 5 runs (28 atoms, 6 bands): from 2 s (24 irreducible k-points) to 6 s (693 irreducible k-points) on 4 vCPUs (AMD EPYC), summing to 17 s.", "Together these used 3.8 vCPU-hours."]}}